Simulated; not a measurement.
{"formula": "Fr2TeO2F4", "space_group": "C2/m", "property": "band gap", "method": {"name": "HSE06, without phonons or spin–orbit coupling, but for the values that name the coupling", "program": "dft", "known_error": "In our tests on crystals other than halides to which it gave 4 to 6 eV, HSE06 missed 14 measured band gaps by 0.4 eV on average, nearly always too narrow, and 28 edges of absorption by as much, either way."}, "notes": ["The change that spin–orbit coupling makes to the gap is from HSE06 made self-consistent with it.", "The remaining notes are on the crystal's structure and ground state.", "Nearly all the compounds of Fr from which the hull is built are copies of like elements' compounds, so a missing competing phase is likelier than usual."], "structure": {"cell": {"a": 11.179, "b": 6.45, "c": 5.135, "beta": 92.89}, "sites": [["Fr", "4i", 0.3239, 0, 0.6934], ["Te", "2a", 0, 0, 0], ["O", "4i", 0.1409, 0, 0.1872], ["F", "8j", 0.0622, 0.2193, 0.7799]], "relaxed_in": "r²SCAN", "starting_structure": "a guess, made by putting other elements into another crystal's structure, with its cell estimated from like compounds, by learned potentials and a fit to DFT's volumes"}, "values": {"band_gap_eV": 4.93, "gap_type": "direct", "valence_top_at": "Γ", "conduction_bottom_at": "Γ", "least_direct_gap_eV": 4.93, "band_gap_with_spin_orbit_eV": 4.89, "least_direct_gap_with_spin_orbit_eV": 4.89}, "ground_state": {"method": "r²SCAN", "program": "dft", "energy_above_hull_meV_per_atom": 0, "band_gap_eV": 3.74, "band_gap_with_spin_orbit_eV": 3.72, "magnetic_order": "none"}, "run_times": {"this_property": ["HSE06 single point with band energies (9 atoms, 30 k-points, bands at 5 k-points): 12 s on 16 vCPUs (Intel Xeon).", "HSE06 single point (9 atoms, 30 k-points): 27 s on 16 vCPUs (Intel Xeon).", "HSE06+SOC single point (9 atoms, 30 k-points): 2.0 min on 32 vCPUs (AMD EPYC).", "Together these used 75 vCPU-minutes."]}}